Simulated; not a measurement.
{"material": "Fm-3m Rb₂Se(111) on P-3m1 CaZn₂As₂(0001)", "family": "junctions of semiconductors and insulators", "design": {"substrate": "CaZn2As2", "film": "Rb2Se", "fit": 1}, "method": "One abrupt interface between two stoichiometric slabs in vacuum, at 0 K, with the film strained to the substrate. Indices are on the axes of each space group's standard setting. Each crystal was relaxed beforehand in r²SCAN+rVV10 in VASP. The learned potential PET-MAD ranked its faces and endings, and with D3 chose the arrangement, and but for magnetic metals and some other magnets set the film's thinning and inner displacements and each slab's far face, which DFT holds as they are. r²SCAN+rVV10 in our DFT code (PAW, 480 eV, dipole correction) relaxed up to 6 Å on each side of the interface, and the same atoms of each slab alone, for up to three pairs of endings. The values are those of the pair with the highest work of separation less the cost of its two cuts, which is the potential's less what the bare slabs gain in DFT. Band edges are those of the unstrained bulk crystals in HSE06, plus any spin–orbit shift from r²SCAN in VASP, lined up by the atoms' potentials in each slab's middle, and followed to the interface along any field there.", "check_against_measurements": {"summary": "The valence offsets were compared with published measurements on 103 pairs, whatever face was measured, and the conduction offsets on 40, many of them derived from measured gaps. They were 0.91 and 0.93 eV off (root mean square). Half of the valence offsets were within 0.38 eV, but 19 missed by over 1 eV, and the worst by 3.9 eV. Sorted afterwards, those with a face that is said to be made neutral by a partly filled plane, or with a warning of a field, did no better than predicting no change, and those with a gap of over 6 eV were about 1.2 eV off. The work and the dipole are unchecked. About a fifth of the library was added after this comparison: most of its magnets, ordered alloys and semimetals, every crystal of over 24 atoms, and those with Pr, Nd or a noble gas.", "properties": {"valence offset": {"bar": "missed, with a mean error in a change of 0.92 eV, against a bar of 0.35 and 1.76 for predicting no change", "least_change_taken_as_resolved": "0.95 eV"}, "conduction offset": {"bar": "missed, with a mean error in a change of 0.70 eV, against a bar of 0.35 and 1.42 for predicting no change", "least_change_taken_as_resolved": "0.95 eV"}}}, "known_limit": "Our DFT code often warns that a k-mesh, which is shifted off Γ, lacks the crystal's symmetry. For 107 bulk crystals with that warning, the HSE06 gaps were within 0.1 eV of VASP's. Its effect on the slabs is untested.", "warnings": ["Nothing tests how far the two crystals would react in time, or whether this interface could be grown. Other faces, endings or oxygen contents can give very different values."], "substrate": {"formula": "CaZn2As2", "space_group": "P-3m1", "lattice_lengths_A": [4.134, 4.134, 6.963], "face": "(0001)", "cells_in_the_ending": 1, "outer_planes_before_relaxing": "Zn, As at 0.8 Å, Ca at 2.6 Å", "on_the_relaxed_bare_face": "each element's outermost atom lies at a depth of 0.0 Å for Zn, 0.4 Å for As and 2.3 Å for Ca", "hse06_gap_eV": 1.21, "r2scan_rvv10_gap_without_spin_orbit_coupling_eV": 0.89, "spin_orbit_coupling_included": true, "bare_ionisation_energy_eV": 4.57, "bare_electron_affinity_eV": 3.36}, "film": {"formula": "Rb2Se", "space_group": "Fm-3m", "lattice_lengths_A": [7.993, 7.993, 7.993], "face": "(111)", "cells_in_the_ending": 1, "outer_planes_before_relaxing": "Rb, Se at 1.2 Å, Rb at 2.3 Å", "on_the_relaxed_bare_face": "each element's outermost atom lies at a depth of 0.0 Å for Rb and 1.3 Å for Se", "note": "The lattice lengths are the unstrained crystal's, and the bare levels the strained film's.", "hse06_gap_eV": 2.63, "r2scan_rvv10_gap_without_spin_orbit_coupling_eV": 2.12, "spin_orbit_coupling_included": true, "bare_ionisation_energy_eV": 3.18, "bare_electron_affinity_eV": 0.55}, "fit": "4 cells of Rb₂Se(111) on 7 of CaZn₂As₂(0001), with [01-1] along [5-4-10], in 103.6 Å² and 188 atoms; the film is strained by −3.2% and −3.2% in the plane and +3.3% along its normal", "values": {"valence_offset_eV": -0.43, "conduction_offset_eV": 0.99, "work_of_separation_J_per_m2": 0.35, "shortest_distance_across_A": 2.42, "interface_dipole_eV": -1.82, "alignment": "straddling (type I), with the lower conduction edge in CaZn₂As₂ and the higher valence edge in CaZn₂As₂"}, "standard_errors": {}, "definitions": {"valence_offset_eV": "The film's valence edge less the substrate's.", "conduction_offset_eV": "The film's conduction edge less the substrate's.", "work_of_separation_J_per_m2": "The energy to part the interface into two relaxed slabs, with the film still strained.", "shortest_distance_across_A": "The shortest distance between an atom of the substrate and one of the film.", "interface_dipole_eV": "How far joining raises the film's levels against the substrate's, from where a common vacuum level puts them."}, "search": ["the learned potential PET-MAD, with D3's dispersion, relaxed 32 placings, and has a work of separation of 0.43 J/m² for this one", "CaZn₂As₂ ends, before relaxing and in one cell of its face, in Zn, As at 0.8 Å, Ca at 2.6 Å", "Rb₂Se ends, before relaxing and in one cell of its face, in Rb, Se at 1.2 Å, Rb at 2.3 Å"], "other_endings": [], "bonding": "shortest distance across 2.42 Å (Se–Zn, the film's atom first); contacts within 1.17 times their covalent radii and 0.7 Å of both atoms' shortest: Se–Zn 1.0 per nm² at 2.42 Å, Rb–Zn 5.8 per nm² at 3.26–3.81 Å, Rb–As 4.8 per nm² at 3.56–3.94 Å", "structure": {"cell_A": [[-2.067, 10.739, 0.0], [-8.267, -7.16, 0.0], [0.0, 0.0, 60.48]], "symbols": "Zn As Ca As Zn Zn As Ca As Zn Zn As Ca As Zn Zn As Ca As Zn Zn As Ca As Zn Zn As Ca As Zn Zn As Ca As Zn Zn As Ca As Zn Zn As Ca As Zn Zn As Ca As Zn Zn As Ca As Zn Zn As Ca As Zn Zn As Ca As Zn Zn As Ca As Zn Zn As Ca As Zn Zn As Ca As Zn Zn As Ca As Zn Zn As Ca As Zn Zn As Ca As Zn Zn As Ca As Zn Zn As Ca As Zn Zn As Ca As Zn Zn As Ca As Zn Zn As Ca As Zn Zn As Ca As Zn Zn As Ca As Zn Zn As Ca As Zn Zn As Ca As Zn Rb Se Rb Rb Se Rb Rb Se Rb Rb Se Rb Rb Se Rb Rb Se Rb Rb Se Rb Rb Se Rb Rb Se Rb Rb Se Rb Rb Se Rb Rb Se Rb Rb Se Rb Rb Se Rb Rb Se Rb Rb Se Rb", "substrate_atoms": 140, "positions_from_the_learned_potential_A": [[-4.13, -2.39, 7.6], [-6.2, -1.19, 7.97], [-6.2, -3.57, 9.91], [-4.13, -2.39, 11.71], [-6.2, -1.19, 12.48], [-4.13, -2.39, 14.29], [-6.2, -1.19, 15.06], [-6.2, -3.58, 16.87], [-4.13, -2.39, 18.67], [-6.2, -1.19, 19.44], [-4.13, -2.39, 21.26], [-6.2, -1.19, 22.03], [-6.2, -3.58, 23.83], [-4.13, -2.39, 25.63], [-6.2, -1.19, 26.4], [-4.13, -2.39, 28.22], [-6.2, -1.2, 29.0], [-6.24, -3.63, 30.78], [-4.12, -2.42, 32.76], [-6.2, -1.21, 32.87], [-6.2, 1.19, 7.6], [-8.27, 2.39, 7.97], [-8.26, 0.0, 9.91], [-6.2, 1.19, 11.71], [-8.27, 2.39, 12.48], [-6.2, 1.19, 14.29], [-8.27, 2.39, 15.06], [-8.27, 0.0, 16.87], [-6.2, 1.19, 18.67], [-8.27, 2.39, 19.44], [-6.2, 1.19, 21.26], [-8.27, 2.39, 22.03], [-8.27, 0.0, 23.83], [-6.2, 1.19, 25.63], [-8.27, 2.39, 26.4], [-6.2, 1.19, 28.22], [-8.27, 2.39, 29.0], [-8.29, -0.02, 30.75], [-6.2, 1.19, 32.79], [-8.3, 2.38, 32.87], [-2.07, 1.19, 7.6], [-4.14, 2.39, 7.97], [-4.13, 0.0, 9.91], [-2.07, 1.19, 11.71], [-4.13, 2.39, 12.48], [-2.07, 1.19, 14.29], [-4.13, 2.39, 15.06], [-4.13, 0.0, 16.87], [-2.07, 1.19, 18.67], [-4.13, 2.39, 19.44], [-2.07, 1.19, 21.26], [-4.13, 2.39, 22.03], [-4.13, 0.0, 23.83], [-2.07, 1.19, 25.63], [-4.13, 2.39, 26.4], [-2.07, 1.19, 28.22], [-4.13, 2.39, 29.0], [-4.11, -0.0, 30.76], [-2.0, 1.25, 32.73], [-4.12, 2.4, 32.91], [-4.13, 4.77, 7.6], [-6.2, 5.97, 7.97], [-6.2, 3.58, 9.91], [-4.13, 4.77, 11.71], [-6.2, 5.97, 12.48], [-4.13, 4.77, 14.29], [-6.2, 5.97, 15.06], [-6.2, 3.58, 16.87], [-4.13, 4.77, 18.67], [-6.2, 5.97, 19.44], [-4.13, 4.77, 21.26], [-6.2, 5.97, 22.03], [-6.2, 3.58, 23.83], [-4.13, 4.77, 25.63], [-6.2, 5.97, 26.4], [-4.13, 4.77, 28.22], [-6.2, 5.97, 28.99], [-6.2, 3.6, 30.76], [-4.11, 4.8, 32.77], [-6.24, 5.91, 33.06], [-8.27, 4.77, 7.6], [-8.27, -4.77, 7.97], [-8.26, -7.15, 9.91], [-8.27, 4.77, 11.71], [-8.27, -4.77, 12.48], [-8.27, 4.77, 14.29], [-8.27, -4.77, 15.06], [0.0, 0.0, 16.87], [-8.27, 4.77, 18.67], [-8.27, -4.77, 19.44], [-8.27, 4.77, 21.26], [-8.27, -4.77, 22.03], [0.0, 0.0, 23.83], [-8.27, 4.77, 25.63], [-8.27, -4.77, 26.4], [-8.27, 4.77, 28.22], [-8.27, -4.77, 28.96], [-0.02, 0.06, 30.78], [-8.34, 4.79, 32.71], [-8.23, -4.8, 33.97], [-8.27, -2.39, 7.6], [-2.07, 5.97, 7.97], [-2.06, 3.58, 9.91], [-8.27, -2.39, 11.71], [-2.07, 5.97, 12.48], [-8.27, -2.39, 14.29], [-2.07, 5.97, 15.06], [-2.07, 3.58, 16.87], [-8.27, -2.39, 18.67], [-2.07, 5.97, 19.44], [-8.27, -2.39, 21.26], [-2.07, 5.97, 22.03], [-2.07, 3.58, 23.83], [-8.27, -2.39, 25.63], [-2.07, 5.97, 26.4], [-8.27, -2.39, 28.22], [-2.07, 5.96, 28.99], [-2.01, 3.57, 30.78], [-8.25, -2.49, 32.73], [-1.98, 5.95, 33.06], [-2.07, 8.35, 7.6], [-2.07, -1.19, 7.97], [-4.13, 7.16, 9.91], [-2.07, 8.35, 11.71], [-2.07, -1.19, 12.48], [-2.07, 8.35, 14.29], [-2.07, -1.19, 15.06], [-4.13, 7.16, 16.87], [-2.07, 8.35, 18.67], [-2.07, -1.19, 19.44], [-2.07, 8.35, 21.26], [-2.07, -1.19, 22.03], [-4.13, 7.16, 23.83], [-2.07, 8.35, 25.63], [-2.07, -1.19, 26.4], [-2.07, 8.35, 28.22], [-2.07, -1.2, 28.99], [-4.14, 7.16, 30.77], [-2.11, 8.35, 32.75], [-2.1, -1.13, 33.06], [-5.02, -4.25, 52.88], [-5.03, 4.11, 51.58], [-3.99, 7.09, 50.28], [-5.02, 4.1, 48.03], [-3.99, 7.09, 46.79], [-5.02, -4.25, 45.55], [-3.98, 7.09, 43.26], [-5.02, -4.25, 42.02], [-5.02, 4.11, 40.78], [-5.1, -4.24, 38.36], [-5.05, 4.13, 37.42], [-4.03, 7.1, 35.88], [-1.92, 4.7, 52.88], [-8.13, -4.84, 51.58], [-7.09, -1.86, 50.28], [-8.12, -4.85, 48.03], [-7.09, -1.86, 46.79], [-1.92, 4.7, 45.55], [-7.08, -1.86, 43.26], [-1.92, 4.7, 42.02], [-8.12, -4.84, 40.78], [-1.93, 4.66, 38.33], [-8.17, -4.84, 36.41], [-7.05, -1.61, 35.96], [-6.05, 1.12, 52.88], [-3.99, -1.26, 51.58], [-2.95, 1.72, 50.28], [-3.98, -1.27, 48.03], [-2.95, 1.72, 46.79], [-6.05, 1.12, 45.55], [-2.95, 1.72, 43.26], [-6.05, 1.12, 42.02], [-3.98, -1.26, 40.78], [-6.08, 1.12, 38.59], [-4.0, -1.29, 37.42], [-3.25, 1.63, 35.99], [-0.89, -0.67, 52.88], [-9.16, 0.53, 51.58], [-8.12, 3.51, 50.28], [-9.15, 0.52, 48.03], [-8.12, 3.51, 46.79], [-0.88, -0.67, 45.55], [-8.12, 3.51, 43.26], [-0.88, -0.67, 42.02], [-9.15, 0.53, 40.78], [-0.89, -0.63, 38.33], [-9.2, 0.52, 37.4], [-7.91, 3.33, 35.93]], "relaxed_positions_A": [[-4.13, -2.39, 7.6], [-6.2, -1.19, 7.97], [-6.2, -3.57, 9.91], [-4.13, -2.39, 11.71], [-6.2, -1.19, 12.48], [-4.13, -2.39, 14.29], [-6.2, -1.19, 15.06], [-6.2, -3.58, 16.87], [-4.13, -2.39, 18.67], [-6.2, -1.19, 19.44], [-4.13, -2.39, 21.26], [-6.2, -1.19, 22.03], [-6.2, -3.58, 23.83], [-4.13, -2.39, 25.63], [-6.2, -1.19, 26.4], [-4.13, -2.39, 28.22], [-6.2, -1.2, 28.99], [-6.24, -3.63, 30.8], [-4.13, -2.43, 32.73], [-6.19, -1.21, 32.88], [-6.2, 1.19, 7.6], [-8.27, 2.39, 7.97], [-8.26, 0.0, 9.91], [-6.2, 1.19, 11.71], [-8.27, 2.39, 12.48], [-6.2, 1.19, 14.29], [-8.27, 2.39, 15.06], [-8.27, 0.0, 16.87], [-6.2, 1.19, 18.67], [-8.27, 2.39, 19.44], [-6.2, 1.19, 21.26], [-8.27, 2.39, 22.03], [-8.27, 0.0, 23.83], [-6.2, 1.19, 25.63], [-8.27, 2.39, 26.4], [-6.2, 1.19, 28.22], [-8.27, 2.39, 28.99], [-8.28, -0.03, 30.76], [-6.2, 1.19, 32.74], [-8.29, 2.38, 32.88], [-2.07, 1.19, 7.6], [-4.14, 2.39, 7.97], [-4.13, 0.0, 9.91], [-2.07, 1.19, 11.71], [-4.13, 2.39, 12.48], [-2.07, 1.19, 14.29], [-4.13, 2.39, 15.06], [-4.13, 0.0, 16.87], [-2.07, 1.19, 18.67], [-4.13, 2.39, 19.44], [-2.07, 1.19, 21.26], [-4.13, 2.39, 22.03], [-4.13, 0.0, 23.83], [-2.07, 1.19, 25.63], [-4.13, 2.39, 26.4], [-2.07, 1.19, 28.22], [-4.13, 2.39, 28.99], [-4.1, -0.0, 30.77], [-2.0, 1.25, 32.72], [-4.12, 2.4, 32.91], [-4.13, 4.77, 7.6], [-6.2, 5.97, 7.97], [-6.2, 3.58, 9.91], [-4.13, 4.77, 11.71], [-6.2, 5.97, 12.48], [-4.13, 4.77, 14.29], [-6.2, 5.97, 15.06], [-6.2, 3.58, 16.87], [-4.13, 4.77, 18.67], [-6.2, 5.97, 19.44], [-4.13, 4.77, 21.26], [-6.2, 5.97, 22.03], [-6.2, 3.58, 23.83], [-4.13, 4.77, 25.63], [-6.2, 5.97, 26.4], [-4.13, 4.77, 28.22], [-6.2, 5.97, 28.98], [-6.2, 3.6, 30.77], [-4.1, 4.8, 32.73], [-6.23, 5.9, 33.05], [-8.27, 4.77, 7.6], [-8.27, -4.77, 7.97], [-8.26, -7.15, 9.91], [-8.27, 4.77, 11.71], [-8.27, -4.77, 12.48], [-8.27, 4.77, 14.29], [-8.27, -4.77, 15.06], [0.0, 0.0, 16.87], [-8.27, 4.77, 18.67], [-8.27, -4.77, 19.44], [-8.27, 4.77, 21.26], [-8.27, -4.77, 22.03], [0.0, 0.0, 23.83], [-8.27, 4.77, 25.63], [-8.27, -4.77, 26.4], [-8.27, 4.77, 28.22], [-8.27, -4.77, 28.96], [-0.02, 0.06, 30.8], [-8.33, 4.79, 32.7], [-8.24, -4.8, 33.96], [-8.27, -2.39, 7.6], [-2.07, 5.97, 7.97], [-2.06, 3.58, 9.91], [-8.27, -2.39, 11.71], [-2.07, 5.97, 12.48], [-8.27, -2.39, 14.29], [-2.07, 5.97, 15.06], [-2.07, 3.58, 16.87], [-8.27, -2.39, 18.67], [-2.07, 5.97, 19.44], [-8.27, -2.39, 21.26], [-2.07, 5.97, 22.03], [-2.07, 3.58, 23.83], [-8.27, -2.39, 25.63], [-2.07, 5.97, 26.4], [-8.27, -2.39, 28.22], [-2.07, 5.96, 28.98], [-2.0, 3.57, 30.8], [-8.24, -2.48, 32.72], [-1.98, 5.96, 33.05], [-2.07, 8.35, 7.6], [-2.07, -1.19, 7.97], [-4.13, 7.16, 9.91], [-2.07, 8.35, 11.71], [-2.07, -1.19, 12.48], [-2.07, 8.35, 14.29], [-2.07, -1.19, 15.06], [-4.13, 7.16, 16.87], [-2.07, 8.35, 18.67], [-2.07, -1.19, 19.44], [-2.07, 8.35, 21.26], [-2.07, -1.19, 22.03], [-4.13, 7.16, 23.83], [-2.07, 8.35, 25.63], [-2.07, -1.19, 26.4], [-2.07, 8.35, 28.22], [-2.06, -1.19, 28.98], [-4.13, 7.16, 30.78], [-2.11, 8.36, 32.73], [-2.11, -1.13, 33.06], [-5.04, -4.24, 52.91], [-5.04, 4.12, 51.61], [-4.0, 7.1, 50.31], [-5.03, 4.11, 48.06], [-4.0, 7.09, 46.81], [-5.03, -4.24, 45.57], [-4.0, 7.09, 43.29], [-5.03, -4.24, 42.05], [-5.03, 4.11, 40.81], [-5.11, -4.24, 38.4], [-5.06, 4.14, 37.42], [-4.04, 7.1, 35.92], [-1.94, 4.71, 52.91], [-8.14, -4.83, 51.61], [-7.1, -1.85, 50.31], [-8.13, -4.84, 48.06], [-7.1, -1.86, 46.81], [-1.93, 4.71, 45.57], [-7.1, -1.86, 43.29], [-1.93, 4.71, 42.05], [-8.13, -4.84, 40.81], [-1.93, 4.67, 38.38], [-8.17, -4.84, 36.38], [-7.05, -1.6, 36.0], [-6.07, 1.13, 52.91], [-4.01, -1.25, 51.61], [-2.97, 1.73, 50.31], [-4.0, -1.26, 48.06], [-2.97, 1.72, 46.81], [-6.07, 1.13, 45.57], [-2.97, 1.72, 43.29], [-6.07, 1.13, 42.05], [-4.0, -1.26, 40.81], [-6.09, 1.13, 38.63], [-4.0, -1.27, 37.42], [-3.26, 1.65, 36.02], [-0.9, -0.66, 52.91], [-9.18, 0.54, 51.61], [-8.14, 3.52, 50.31], [-9.17, 0.53, 48.06], [-8.13, 3.51, 46.81], [-0.9, -0.66, 45.57], [-8.13, 3.51, 43.29], [-0.9, -0.66, 42.05], [-9.17, 0.53, 40.81], [-0.89, -0.62, 38.38], [-9.2, 0.52, 37.4], [-7.94, 3.33, 35.98]], "largest_force_eV_per_A": 0.047}, "run_times": ["structure search with the learned potential PET-MAD and D3 (188 atoms): 290 s on 16 vCPUs (AMD EPYC).", "r²SCAN+rVV10 potentials and edges of a bulk crystal in our DFT code, 2 runs (3 to 5 atoms): 5 to 8 s each on 16 vCPUs (AMD EPYC, Intel Xeon).", "HSE06 band edges of a bulk crystal in our DFT code, 2 runs (3 to 5 atoms): 5 to 12 s each on 16 vCPUs (AMD EPYC, Intel Xeon).", "r²SCAN+rVV10 relaxation of a slab in our DFT code, 3 runs (48 to 188 atoms): 48 to 578 s each on 16 vCPUs (Intel Xeon).", "r²SCAN+rVV10 single point of a slab in our DFT code, 3 runs (48 to 188 atoms): 21 to 266 s each on 16 vCPUs (Intel Xeon)."]}